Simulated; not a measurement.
{"material": "P6₃/mmc ScAl₃C₃(0001) on P6₃mc ZnO(0001)A", "family": "junctions of semiconductors and insulators", "design": {"substrate": "ZnO", "film": "ScAl3C3", "fit": 1}, "method": "One abrupt interface between two stoichiometric slabs in vacuum, at 0 K, with the film strained to the substrate. Indices are on the axes of each space group's standard setting. Each crystal was relaxed beforehand in r²SCAN+rVV10 in VASP. The learned potential PET-MAD ranked its faces and endings, and with D3 chose the arrangement, and but for magnetic metals and some other magnets set the film's thinning and inner displacements and each slab's far face, which DFT holds as they are. r²SCAN+rVV10 in our DFT code (PAW, 480 eV, dipole correction) relaxed up to 6 Å on each side of the interface, and the same atoms of each slab alone, for up to three pairs of endings. The values are those of the pair with the highest work of separation less the cost of its two cuts, which is the potential's less what the bare slabs gain in DFT. Band edges are those of the unstrained bulk crystals in HSE06, plus any spin–orbit shift from r²SCAN in VASP, lined up by the atoms' potentials in each slab's middle, and followed to the interface along any field there.", "check_against_measurements": {"summary": "The valence offsets were compared with published measurements on 103 pairs, whatever face was measured, and the conduction offsets on 40, many of them derived from measured gaps. They were 0.91 and 0.93 eV off (root mean square). Half of the valence offsets were within 0.38 eV, but 19 missed by over 1 eV, and the worst by 3.9 eV. Sorted afterwards, those with a face that is said to be made neutral by a partly filled plane, or with a warning of a field, did no better than predicting no change, and those with a gap of over 6 eV were about 1.2 eV off. The work and the dipole are unchecked. About a fifth of the library was added after this comparison: most of its magnets, ordered alloys and semimetals, every crystal of over 24 atoms, and those with Pr, Nd or a noble gas.", "properties": {"valence offset": {"bar": "missed, with a mean error in a change of 0.92 eV, against a bar of 0.35 and 1.76 for predicting no change", "least_change_taken_as_resolved": "0.95 eV"}, "conduction offset": {"bar": "missed, with a mean error in a change of 0.70 eV, against a bar of 0.35 and 1.42 for predicting no change", "least_change_taken_as_resolved": "0.95 eV"}}}, "warnings": ["Nothing tests how far the two crystals would react in time, or whether this interface could be grown. Other faces, endings or oxygen contents can give very different values."], "caution": "Some of these results are doubtful; see the notes after them.", "substrate": {"formula": "ZnO", "space_group": "P6_3mc", "lattice_lengths_A": [3.232, 3.232, 5.202], "face": "(0001)A", "cells_in_the_ending": 4, "outer_planes_before_relaxing": "Zn₃, O₄ at 0.6 Å, Zn₄ at 2.6 Å", "on_the_relaxed_bare_face": "each element's outermost atom lies at a depth of 0.0 Å for Zn and 0.2 Å for O", "hse06_gap_eV": 2.52, "r2scan_rvv10_gap_without_spin_orbit_coupling_eV": 1.19, "spin_orbit_coupling_included": true, "bare_ionisation_energy_eV": 6.13, "bare_electron_affinity_eV": 3.61}, "film": {"formula": "ScAl3C3", "space_group": "P6_3/mmc", "lattice_lengths_A": [3.342, 3.342, 16.691], "face": "(0001)", "cells_in_the_ending": 2, "outer_planes_before_relaxing": "Sc, C₂ at 1.5 Å, Al₂ at 2.2 Å", "on_the_relaxed_bare_face": "each element's outermost atom lies at a depth of 0.0 Å for Sc, 1.1 Å for C and 1.8 Å for Al", "note": "The lattice lengths are the unstrained crystal's, and the bare levels the strained film's.", "hse06_gap_eV": 0.73, "r2scan_rvv10_gap_without_spin_orbit_coupling_eV": 0.26, "spin_orbit_coupling_included": false, "bare_ionisation_energy_eV": 2.1, "bare_electron_affinity_eV": 1.37}, "fit": "4 cells of ScAl₃C₃(0001) on 4 of ZnO(0001)A, with [2-1-10] along [11-20], in 36.2 Å² and 156 atoms; the film is strained by −3.3% and −3.3% in the plane and +1.5% along its normal", "values": {"valence_offset_eV": 2.42, "conduction_offset_eV": 0.63, "work_of_separation_J_per_m2": 4.14, "shortest_distance_across_A": 1.99, "interface_dipole_eV": -1.62, "alignment": "staggered (type II), with the lower conduction edge in ZnO and the higher valence edge in ScAl₃C₃"}, "standard_errors": {"valence_offset_eV": 0.2, "conduction_offset_eV": 0.2, "interface_dipole_eV": 0.2}, "definitions": {"valence_offset_eV": "The film's valence edge less the substrate's.", "conduction_offset_eV": "The film's conduction edge less the substrate's.", "work_of_separation_J_per_m2": "The energy to part the interface into two relaxed slabs, with the film still strained.", "shortest_distance_across_A": "The shortest distance between an atom of the substrate and one of the film.", "interface_dipole_eV": "How far joining raises the film's levels against the substrate's, from where a common vacuum level puts them.", "standard_errors": "Rough allowances for tied endings, a field in a slab, charge in r²SCAN's bands or a semimetal's gap on the k-mesh. They aren't statistical, and leave out the method's own error."}, "search": ["the learned potential PET-MAD, with D3's dispersion, relaxed 32 placings of 2 pairs of endings, and has a work of separation of 4.36 J/m² for this one", "ZnO(0001)A is made neutral by a partly filled outer plane, and ends, before relaxing and in 4 cells of its face, in Zn₃, O₄ at 0.6 Å, Zn₄ at 2.6 Å", "ScAl₃C₃(0001) is made neutral by a partly filled outer plane, and ends, before relaxing and in 2 cells of its face, in Sc, C₂ at 1.5 Å, Al₂ at 2.2 Å"], "other_endings": [], "bonding": "shortest distance across 1.99 Å (Sc–O, the film's atom first); contacts within 1.17 times their covalent radii and 0.7 Å of both atoms' shortest: Sc–O 16.6 per nm² at 1.99–2.15 Å, C–Zn 19.3 per nm² at 2.13–2.29 Å, Al–Zn 16.6 per nm² at 2.55–2.71 Å, Sc–Zn 2.8 per nm² at 2.59 Å", "structure": {"cell_A": [[6.464, 0.0, 0.0], [-3.232, 5.598, 0.0], [0.0, 0.0, 61.44]], "symbols": "Zn O O O O Zn Zn Zn Zn O O O O Zn Zn Zn Zn O O O O Zn Zn Zn Zn O O O O Zn Zn Zn Zn O O O O Zn Zn Zn Zn O O O O Zn Zn Zn Zn O O O O Zn Zn Zn Zn O O O O Zn Zn Zn Zn O O O O Zn Zn Zn Sc C C Al Al Al C Al C Al Al C C Sc Sc C C Al Al Al C Al C Al Al C C Sc Sc C C Al Al Al C Al C Al Al C C Sc Sc C C Al Al Al C Al C Al Al C C Sc Sc C C Al Al Al C Al C Al Al C C Sc Sc C C Al Al Al C Al C Al Al C C Sc", "substrate_atoms": 72, "positions_from_the_learned_potential_A": [[-1.61, 2.81, 6.76], [4.85, 1.05, 7.59], [3.32, 3.68, 7.6], [1.62, 0.94, 7.68], [-0.1, 3.69, 7.6], [1.62, 4.67, 8.0], [3.12, 1.81, 8.37], [-1.62, 4.8, 8.38], [0.11, 1.8, 8.37], [1.62, 4.66, 10.07], [3.23, 1.87, 10.32], [-1.62, 4.66, 10.32], [-0.01, 1.87, 10.32], [4.85, 0.89, 10.86], [3.19, 3.75, 10.87], [1.61, 0.93, 10.91], [0.04, 3.75, 10.87], [4.85, 0.93, 12.85], [3.23, 3.73, 12.85], [1.62, 0.93, 12.85], [-0.0, 3.73, 12.85], [1.62, 4.66, 13.48], [3.23, 1.87, 13.48], [-1.62, 4.66, 13.48], [-0.0, 1.87, 13.48], [1.62, 4.66, 15.45], [3.23, 1.87, 15.45], [-1.62, 4.66, 15.45], [-0.0, 1.87, 15.45], [4.85, 0.93, 16.08], [3.23, 3.73, 16.08], [1.62, 0.93, 16.08], [-0.0, 3.73, 16.08], [4.85, 0.93, 18.05], [3.23, 3.73, 18.05], [1.62, 0.93, 18.05], [-0.0, 3.73, 18.05], [1.62, 4.66, 18.68], [3.23, 1.87, 18.68], [-1.62, 4.66, 18.68], [-0.0, 1.87, 18.68], [1.62, 4.66, 20.65], [3.23, 1.87, 20.65], [-1.62, 4.66, 20.65], [-0.0, 1.87, 20.65], [4.85, 0.93, 21.28], [3.23, 3.73, 21.28], [1.62, 0.93, 21.28], [-0.0, 3.73, 21.28], [4.85, 0.93, 23.26], [3.23, 3.73, 23.26], [1.62, 0.93, 23.26], [-0.0, 3.73, 23.26], [1.62, 4.66, 23.88], [3.23, 1.87, 23.88], [-1.62, 4.66, 23.88], [-0.0, 1.87, 23.88], [1.62, 4.64, 25.87], [3.31, 1.85, 25.85], [-1.62, 4.71, 25.94], [-0.08, 1.85, 25.85], [4.85, 0.88, 26.62], [3.21, 3.7, 26.44], [1.61, 1.06, 26.34], [0.02, 3.7, 26.44], [4.85, 0.77, 28.58], [3.34, 3.67, 28.44], [1.62, 1.22, 28.31], [-0.1, 3.66, 28.44], [3.46, 0.12, 29.99], [-1.61, 4.97, 28.5], [6.26, 0.12, 29.99], [3.23, 0.31, 54.68], [-1.61, 4.86, 53.67], [0.0, 1.87, 53.3], [3.24, 3.76, 52.98], [4.85, 1.05, 52.68], [-1.61, 4.75, 50.71], [3.24, 3.84, 50.8], [0.0, 1.98, 50.86], [4.85, 1.02, 50.7], [3.24, 3.83, 48.72], [4.85, 1.03, 48.72], [-1.61, 4.77, 47.98], [0.0, 1.97, 47.98], [3.24, 0.1, 46.51], [-1.61, 2.9, 46.51], [3.24, 3.83, 45.05], [4.85, 1.03, 45.05], [-1.61, 4.77, 44.31], [0.01, 1.97, 44.31], [3.24, 3.83, 42.28], [-1.61, 4.76, 42.28], [4.85, 1.03, 42.28], [0.0, 1.97, 42.28], [-1.61, 4.77, 40.25], [0.01, 1.97, 40.25], [3.24, 3.83, 39.51], [4.85, 1.03, 39.51], [3.24, 0.1, 38.04], [-1.61, 2.9, 38.04], [-1.61, 4.77, 36.58], [0.01, 1.97, 36.58], [3.24, 3.83, 35.84], [4.85, 1.03, 35.84], [-1.61, 4.76, 33.92], [3.25, 3.83, 33.79], [0.01, 1.97, 33.84], [4.85, 1.03, 33.84], [3.32, 3.8, 31.74], [4.85, 1.11, 31.88], [-1.61, 4.79, 30.89], [-0.0, 1.96, 31.05], [4.85, 2.56, 29.5], [0.0, 0.31, 54.68], [1.62, 4.86, 53.67], [3.23, 1.87, 53.3], [0.0, 3.76, 52.98], [1.62, 1.05, 52.68], [1.62, 4.75, 50.71], [0.0, 3.84, 50.8], [3.23, 1.98, 50.86], [1.62, 1.02, 50.7], [0.0, 3.83, 48.72], [1.62, 1.03, 48.72], [1.62, 4.77, 47.98], [3.24, 1.97, 47.98], [0.01, 0.1, 46.51], [1.62, 2.9, 46.51], [0.0, 3.83, 45.05], [1.62, 1.03, 45.05], [1.62, 4.77, 44.31], [3.24, 1.97, 44.31], [0.0, 3.83, 42.28], [1.62, 4.76, 42.28], [1.62, 1.03, 42.28], [3.24, 1.97, 42.28], [1.62, 4.77, 40.25], [3.24, 1.97, 40.25], [0.0, 3.83, 39.51], [1.62, 1.03, 39.51], [0.0, 0.1, 38.04], [1.62, 2.9, 38.04], [1.62, 4.77, 36.58], [3.24, 1.97, 36.58], [0.0, 3.83, 35.84], [1.62, 1.03, 35.84], [1.62, 4.75, 33.56], [-0.01, 3.83, 33.79], [3.23, 1.97, 33.84], [1.62, 1.03, 33.8], [-0.08, 3.8, 31.74], [1.62, 1.03, 31.75], [1.62, 4.75, 31.3], [3.24, 1.96, 31.05], [1.62, 2.86, 29.42]], "relaxed_positions_A": [[-1.61, 2.81, 6.76], [4.85, 1.05, 7.59], [3.32, 3.68, 7.6], [1.62, 0.94, 7.68], [-0.1, 3.69, 7.6], [1.62, 4.67, 8.0], [3.12, 1.81, 8.37], [-1.62, 4.8, 8.38], [0.11, 1.8, 8.37], [1.62, 4.66, 10.07], [3.23, 1.87, 10.32], [-1.62, 4.66, 10.32], [-0.01, 1.87, 10.32], [4.85, 0.89, 10.86], [3.19, 3.75, 10.87], [1.61, 0.93, 10.91], [0.04, 3.75, 10.87], [4.85, 0.93, 12.85], [3.23, 3.73, 12.85], [1.62, 0.93, 12.85], [0.0, 3.73, 12.85], [1.62, 4.66, 13.48], [3.23, 1.87, 13.48], [-1.62, 4.66, 13.48], [0.0, 1.87, 13.48], [1.62, 4.66, 15.45], [3.23, 1.87, 15.45], [-1.62, 4.66, 15.45], [0.0, 1.87, 15.45], [4.85, 0.93, 16.08], [3.23, 3.73, 16.08], [1.62, 0.93, 16.08], [0.0, 3.73, 16.08], [4.85, 0.93, 18.05], [3.23, 3.73, 18.05], [1.62, 0.93, 18.05], [0.0, 3.73, 18.05], [1.62, 4.66, 18.68], [3.23, 1.87, 18.68], [-1.62, 4.66, 18.68], [0.0, 1.87, 18.68], [1.62, 4.66, 20.65], [3.23, 1.87, 20.65], [-1.62, 4.66, 20.65], [0.0, 1.87, 20.65], [4.85, 0.93, 21.28], [3.23, 3.73, 21.28], [1.62, 0.93, 21.28], [0.0, 3.73, 21.28], [4.85, 0.93, 23.26], [3.23, 3.73, 23.26], [1.62, 0.93, 23.26], [0.0, 3.73, 23.26], [1.62, 4.66, 23.88], [3.23, 1.87, 23.88], [-1.62, 4.66, 23.88], [0.0, 1.87, 23.88], [1.62, 4.63, 25.86], [3.31, 1.85, 25.83], [-1.61, 4.7, 25.9], [-0.07, 1.85, 25.83], [4.85, 0.86, 26.61], [3.23, 3.7, 26.46], [1.62, 1.04, 26.35], [0.01, 3.7, 26.46], [4.85, 0.77, 28.57], [3.35, 3.67, 28.44], [1.62, 1.23, 28.29], [-0.11, 3.67, 28.44], [3.47, 0.13, 30.01], [-1.61, 5.0, 28.63], [6.23, 0.13, 30.01], [3.23, 0.31, 54.71], [-1.61, 4.86, 53.7], [0.0, 1.87, 53.33], [3.23, 3.77, 53.02], [4.85, 1.06, 52.72], [-1.61, 4.75, 50.75], [3.24, 3.84, 50.84], [0.0, 1.98, 50.9], [4.85, 1.03, 50.74], [3.23, 3.83, 48.76], [4.85, 1.04, 48.76], [-1.61, 4.77, 48.01], [0.0, 1.97, 48.01], [3.24, 0.1, 46.55], [-1.61, 2.9, 46.55], [3.24, 3.83, 45.09], [4.85, 1.03, 45.09], [-1.61, 4.77, 44.35], [0.0, 1.97, 44.35], [3.24, 3.83, 42.32], [-1.61, 4.77, 42.32], [4.85, 1.03, 42.32], [0.0, 1.97, 42.32], [-1.61, 4.77, 40.28], [0.0, 1.97, 40.28], [3.24, 3.83, 39.55], [4.85, 1.04, 39.55], [3.24, 0.1, 38.08], [-1.61, 2.9, 38.08], [-1.61, 4.77, 36.62], [0.0, 1.97, 36.62], [3.24, 3.83, 35.88], [4.85, 1.03, 35.88], [-1.61, 4.77, 33.94], [3.25, 3.83, 33.83], [0.01, 1.97, 33.88], [4.85, 1.03, 33.88], [3.31, 3.8, 31.76], [4.85, 1.11, 31.91], [-1.61, 4.8, 30.91], [-0.0, 1.96, 31.06], [4.85, 2.56, 29.49], [0.0, 0.31, 54.71], [1.62, 4.86, 53.7], [3.23, 1.87, 53.33], [0.0, 3.77, 53.02], [1.62, 1.06, 52.72], [1.62, 4.75, 50.75], [0.0, 3.84, 50.84], [3.23, 1.98, 50.9], [1.62, 1.03, 50.74], [0.0, 3.83, 48.76], [1.62, 1.04, 48.76], [1.62, 4.77, 48.01], [3.24, 1.97, 48.01], [0.0, 0.1, 46.55], [1.62, 2.9, 46.55], [0.0, 3.83, 45.09], [1.62, 1.03, 45.09], [1.62, 4.77, 44.35], [3.24, 1.97, 44.35], [0.0, 3.83, 42.32], [1.62, 4.77, 42.32], [1.62, 1.03, 42.32], [3.24, 1.97, 42.32], [1.62, 4.77, 40.28], [3.24, 1.97, 40.28], [0.0, 3.83, 39.55], [1.62, 1.04, 39.55], [0.0, 0.1, 38.08], [1.62, 2.9, 38.08], [1.62, 4.77, 36.62], [3.24, 1.97, 36.62], [0.0, 3.83, 35.88], [1.62, 1.03, 35.88], [1.62, 4.75, 33.59], [-0.01, 3.83, 33.83], [3.23, 1.97, 33.88], [1.62, 1.03, 33.84], [-0.07, 3.8, 31.76], [1.62, 1.04, 31.77], [1.62, 4.75, 31.32], [3.24, 1.96, 31.06], [1.62, 2.87, 29.42]], "largest_force_eV_per_A": 0.015}, "notes_on_the_results": {"warnings": ["Alone, the slab of ZnO carries a field, by which its bare levels were moved 0.77 eV.", "Alone, the slab of ZnO has states deep in its gap, as a face that isn't fully reconstructed does. Its bare levels, the dipole and the work may therefore be far from a real surface's, and so may the line-up where the crystals hardly bond.", "Alone, the slab of ScAl₃C₃ has states deep in its gap, as a face that isn't fully reconstructed does. Its bare levels, the dipole and the work may therefore be far from a real surface's, and so may the line-up where the crystals hardly bond.", "In r²SCAN's narrower gaps the two crystals' bands overlap, so charge that passes between them may make the offsets too small.", "The joined cell has rearranged, moving an atom of Zn in ZnO by 2.0 Å, and another search could end elsewhere.", "The crystals have begun to react or mix, and the values include that. These atoms have lost at least half of their shortest bonds to their own crystal, and are bonded to the other: 1 O of ZnO (from Zn to Sc) and 2 Zn of ZnO (from O to C)."]}, "run_times": ["structure search with the learned potential PET-MAD and D3 (156 atoms): 501 s on 16 vCPUs (AMD EPYC).", "r²SCAN+rVV10 potentials and edges of a bulk crystal in our DFT code, 2 runs (4 to 14 atoms): 4 to 11 s each on 16 vCPUs (AMD EPYC, Intel Xeon).", "HSE06 band edges of a bulk crystal in our DFT code, 2 runs (4 to 14 atoms): 7 to 13 s each on 16 vCPUs (AMD EPYC, Intel Xeon).", "r²SCAN+rVV10 relaxation of a slab in our DFT code, 2 runs (84 to 156 atoms): 659 to 3,407 s each on 16 vCPUs (AMD EPYC).", "r²SCAN+rVV10 single point of a slab in our DFT code, 2 runs (84 to 156 atoms): 140 to 817 s each on 16 vCPUs (AMD EPYC).", "r²SCAN+rVV10 relaxation of a slab in our DFT code (72 atoms): 87 s on 16 vCPUs (AMD EPYC).", "r²SCAN+rVV10 single point of a slab in our DFT code (72 atoms): 62 s on 16 vCPUs (AMD EPYC)."]}